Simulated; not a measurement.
{"material": "P6₃mc BeO(10-10) on P4/nmm BiOF(001)", "family": "junctions of semiconductors and insulators", "design": {"substrate": "BiOF", "film": "BeO", "fit": 1}, "method": "One abrupt interface between two stoichiometric slabs in vacuum, at 0 K, with the film strained to the substrate. Indices are on the axes of each space group's standard setting. Each crystal was relaxed beforehand in r²SCAN+rVV10 in VASP. The learned potential PET-MAD ranked its faces and endings, and with D3 chose the arrangement, and but for magnetic metals and some other magnets set the film's thinning and inner displacements and each slab's far face, which DFT holds as they are. r²SCAN+rVV10 in our DFT code (PAW, 480 eV, dipole correction) relaxed up to 6 Å on each side of the interface, and the same atoms of each slab alone, for up to three pairs of endings. The values are those of the pair with the highest work of separation less the cost of its two cuts, which is the potential's less what the bare slabs gain in DFT. Band edges are those of the unstrained bulk crystals in HSE06, plus any spin–orbit shift, lined up by the atoms' potentials in each slab's middle, and followed to the interface along any field there. The spin–orbit shifts of BiOF are HSE06's own, on that build. They're how far the whole zone's edges move, against the mean potential, when the coupling is turned on.", "check_against_measurements": {"summary": "The valence offsets were compared with published measurements on 103 pairs, whatever face was measured, and the conduction offsets on 40, many of them derived from measured gaps. They were 0.91 and 0.93 eV off (root mean square). Half of the valence offsets were within 0.38 eV, but 19 missed by over 1 eV, and the worst by 3.9 eV. Sorted afterwards, those with a face that is said to be made neutral by a partly filled plane, or with a warning of a field, did no better than predicting no change, and those with a gap of over 6 eV were about 1.2 eV off. The work and the dipole are unchecked. About a fifth of the library was added after this comparison: most of its magnets, ordered alloys and semimetals, every crystal of over 24 atoms, and those with Pr, Nd or a noble gas.", "properties": {"valence offset": {"bar": "missed, with a mean error in a change of 0.92 eV, against a bar of 0.35 and 1.76 for predicting no change", "least_change_taken_as_resolved": "0.95 eV"}, "conduction offset": {"bar": "missed, with a mean error in a change of 0.70 eV, against a bar of 0.35 and 1.42 for predicting no change", "least_change_taken_as_resolved": "0.95 eV"}}}, "warnings": ["Nothing tests how far the two crystals would react in time, or whether this interface could be grown. Other faces, endings or oxygen contents can give very different values."], "caution": "Some of these results are doubtful; see the notes after them.", "substrate": {"formula": "BiOF", "space_group": "P4/nmm", "lattice_lengths_A": [3.729, 3.729, 6.179], "face": "(001)", "cells_in_the_ending": 1, "outer_planes_before_relaxing": "F, Bi at 0.8 Å, O₂ at 2.1 Å", "on_the_relaxed_bare_face": "each element's outermost atom lies at a depth of 0.0 Å for F, 0.8 Å for Bi and 2.1 Å for O", "hse06_gap_eV": 4.09, "r2scan_rvv10_gap_without_spin_orbit_coupling_eV": 3.78, "spin_orbit_coupling_included": true, "bare_ionisation_energy_eV": 7.47, "bare_electron_affinity_eV": 3.39}, "film": {"formula": "BeO", "space_group": "P6_3mc", "lattice_lengths_A": [2.689, 2.689, 4.366], "face": "(10-10)", "cells_in_the_ending": 1, "outer_planes_before_relaxing": "BeO, BeO at 0.8 Å, BeO at 2.3 Å", "on_the_relaxed_bare_face": "each element's outermost atom lies at a depth of 0.0 Å for O and 0.2 Å for Be", "note": "The lattice lengths are the unstrained crystal's, and the bare levels the strained film's.", "hse06_gap_eV": 9.59, "r2scan_rvv10_gap_without_spin_orbit_coupling_eV": 8.51, "spin_orbit_coupling_included": false, "bare_ionisation_energy_eV": 8.49, "bare_electron_affinity_eV": -1.11}, "fit": "6 cells of BeO(10-10) on 5 of BiOF(001), with [1-210] along [110], in 69.5 Å² and 258 atoms; the film is strained by +0.7% and −1.9% in the plane and +0.4% along its normal", "values": {"valence_offset_eV": 0.28, "conduction_offset_eV": 5.78, "work_of_separation_J_per_m2": 0.84, "shortest_distance_across_A": 1.62, "interface_dipole_eV": 1.29, "alignment": "staggered (type II), with the lower conduction edge in BiOF and the higher valence edge in BeO"}, "standard_errors": {}, "definitions": {"valence_offset_eV": "The film's valence edge less the substrate's.", "conduction_offset_eV": "The film's conduction edge less the substrate's.", "work_of_separation_J_per_m2": "The energy to part the interface into two relaxed slabs, with the film still strained.", "shortest_distance_across_A": "The shortest distance between an atom of the substrate and one of the film.", "interface_dipole_eV": "How far joining raises the film's levels against the substrate's, from where a common vacuum level puts them."}, "search": ["the learned potential PET-MAD, with D3's dispersion, relaxed 32 placings, and has a work of separation of 0.98 J/m² for this one", "BiOF ends, before relaxing and in one cell of its face, in F, Bi at 0.8 Å, O₂ at 2.1 Å", "BeO ends, before relaxing and in one cell of its face, in BeO, BeO at 0.8 Å, BeO at 2.3 Å"], "other_endings": [], "bonding": "shortest distance across 1.62 Å (Be–F, the film's atom first); contacts within 1.17 times their covalent radii and 0.7 Å of both atoms' shortest: Be–F 5.8 per nm² at 1.62–1.69 Å", "structure": {"cell_A": [[3.729, 3.729, 0.0], [-11.187, 7.458, 0.0], [0.0, 0.0, 48.0]], "symbols": "F Bi O O Bi F F Bi O O Bi F F Bi O O Bi F F Bi O O Bi F F Bi O O Bi F F Bi O O Bi F F Bi O O Bi F F Bi O O Bi F F Bi O O Bi F F Bi O O Bi F F Bi O O Bi F F Bi O O Bi F F Bi O O Bi F F Bi O O Bi F F Bi O O Bi F Be O Be O Be O Be O Be O Be O Be O Be O Be O Be O Be O Be O Be O Be O Be O Be O Be O Be O Be O Be O Be O Be O Be O Be O Be O Be O Be O Be O Be O Be O Be O Be O Be O Be O Be O Be O Be O Be O Be O Be O Be O Be O Be O Be O Be O Be O Be O Be O Be O Be O Be O Be O Be O Be O Be O Be O Be O Be O Be O Be O Be O Be O Be O Be O Be O Be O Be O Be O Be O Be O Be O Be O Be O Be O Be O Be O Be O Be O Be O Be O Be O Be O Be O Be O", "substrate_atoms": 90, "positions_from_the_learned_potential_A": [[-5.46, 7.63, 7.36], [-7.56, 9.2, 8.18], [-7.47, 7.44, 9.49], [-5.61, 9.3, 9.49], [-5.64, 7.4, 10.78], [-7.41, 9.4, 11.65], [-5.59, 7.46, 13.53], [-7.46, 9.32, 14.38], [-7.46, 7.46, 15.68], [-5.59, 9.32, 15.68], [-5.59, 7.46, 16.97], [-7.46, 9.32, 17.82], [-5.71, 7.35, 19.78], [-7.4, 9.25, 20.66], [-7.44, 7.41, 22.0], [-5.62, 9.31, 22.02], [-5.48, 7.39, 23.32], [-7.26, 8.2, 24.4], [-1.73, 3.9, 7.36], [-3.83, 5.47, 8.18], [-3.74, 3.71, 9.49], [-1.88, 5.58, 9.49], [-1.91, 3.67, 10.78], [-3.68, 5.67, 11.65], [-1.86, 3.73, 13.53], [-3.73, 5.59, 14.38], [-3.73, 3.73, 15.68], [-1.86, 5.59, 15.68], [-1.86, 3.73, 16.97], [-3.73, 5.59, 17.82], [-1.6, 3.69, 19.68], [-3.79, 5.6, 20.54], [-3.72, 3.77, 21.79], [-1.88, 5.59, 21.76], [-1.98, 3.63, 23.34], [-3.76, 5.06, 24.29], [-5.46, 3.9, 7.36], [-7.56, 5.47, 8.18], [-3.74, 7.44, 9.49], [-5.61, 5.58, 9.49], [-1.91, 7.4, 10.78], [-7.41, 5.67, 11.65], [-1.86, 7.46, 13.53], [-7.46, 5.59, 14.38], [-3.73, 7.46, 15.68], [-5.59, 5.59, 15.68], [-1.86, 7.46, 16.97], [-7.46, 5.59, 17.82], [-5.58, 3.92, 19.68], [-7.46, 5.64, 20.62], [-3.7, 7.45, 21.87], [-5.59, 5.55, 21.93], [-1.78, 7.35, 23.02], [-8.63, 5.81, 24.52], [-9.19, 7.63, 7.36], [-0.1, 1.75, 8.18], [-7.47, 11.16, 9.49], [1.84, 1.85, 9.49], [-9.37, 7.4, 10.78], [0.05, 1.94, 11.65], [-9.32, 7.46, 13.53], [-0.0, 1.86, 14.38], [0.0, 0.0, 15.68], [1.86, 1.86, 15.68], [-9.32, 7.46, 16.97], [-0.0, 1.86, 17.82], [-9.21, 7.4, 19.78], [0.01, 1.92, 20.53], [3.68, 3.72, 21.91], [1.88, 1.89, 21.86], [-9.39, 7.52, 23.25], [-0.6, 1.86, 24.34], [2.0, 3.9, 7.36], [-0.1, 5.47, 8.18], [-0.02, 3.71, 9.49], [-1.88, 1.85, 9.49], [1.82, 3.67, 10.78], [0.05, 5.67, 11.65], [1.86, 3.73, 13.53], [0.0, 5.59, 14.38], [-0.0, 3.73, 15.68], [-1.86, 1.86, 15.68], [1.86, 3.73, 16.97], [0.0, 5.59, 17.82], [1.69, 3.7, 19.68], [-0.01, 5.51, 20.55], [0.02, 3.7, 21.85], [-1.83, 1.86, 21.84], [1.83, 3.77, 23.07], [0.15, 5.82, 23.65], [3.17, 3.34, 40.41], [2.13, 4.38, 40.64], [-1.06, 1.98, 39.99], [-2.24, 3.15, 39.92], [-10.71, 7.9, 38.3], [-0.68, 1.6, 38.34], [1.73, 4.78, 37.57], [-3.17, 2.22, 37.56], [-7.91, 10.69, 36.01], [2.11, 4.4, 36.02], [-1.07, 1.99, 35.23], [-2.24, 3.16, 35.22], [-10.7, 7.89, 33.67], [-0.68, 1.6, 33.68], [1.73, 4.79, 32.89], [-3.17, 2.22, 32.88], [-7.91, 10.69, 31.33], [2.11, 4.4, 31.34], [-1.07, 1.99, 30.55], [-2.24, 3.16, 30.54], [-10.7, 7.88, 29.0], [-0.68, 1.6, 29.02], [-0.15, 2.91, 28.27], [-1.31, 4.08, 28.23], [-7.89, 10.68, 26.6], [2.13, 4.43, 26.64], [-1.08, 2.05, 25.93], [-2.21, 3.15, 25.86], [-4.9, 7.69, 40.41], [-5.95, 8.73, 40.64], [-9.14, 6.33, 39.99], [-10.32, 7.5, 39.92], [-3.88, 8.52, 38.3], [-8.76, 5.95, 38.34], [-6.35, 9.13, 37.57], [-7.52, 10.3, 37.56], [-4.8, 7.58, 36.01], [-5.97, 8.75, 36.02], [-9.15, 6.34, 35.23], [-10.32, 7.51, 35.22], [-3.87, 8.51, 33.67], [-8.76, 5.95, 33.68], [-6.35, 9.14, 32.89], [-7.52, 10.3, 32.88], [-4.8, 7.58, 31.33], [-5.97, 8.75, 31.34], [-9.15, 6.34, 30.55], [-10.32, 7.51, 30.54], [-3.87, 8.51, 28.99], [-8.76, 5.95, 29.01], [-8.22, 7.27, 28.24], [-9.39, 8.43, 28.23], [-4.81, 7.57, 26.62], [-5.99, 8.73, 26.69], [-9.16, 6.33, 26.01], [-10.28, 7.46, 25.87], [-1.8, 4.58, 40.41], [-2.84, 5.62, 40.64], [-2.31, 6.95, 39.99], [-3.48, 8.13, 39.92], [-0.77, 5.42, 38.3], [-1.93, 6.57, 38.34], [-3.24, 6.02, 37.57], [-4.41, 7.19, 37.56], [-1.69, 4.47, 36.01], [-2.86, 5.64, 36.02], [-2.31, 6.96, 35.23], [-3.48, 8.13, 35.22], [-0.76, 5.41, 33.67], [-1.93, 6.57, 33.68], [-3.25, 6.03, 32.89], [-4.41, 7.19, 32.88], [-1.69, 4.47, 31.33], [-2.86, 5.64, 31.34], [-2.31, 6.96, 30.55], [-3.48, 8.13, 30.54], [-0.75, 5.4, 28.99], [-1.92, 6.58, 28.99], [-5.1, 4.19, 28.24], [-6.27, 5.33, 28.21], [-1.69, 4.46, 26.64], [-2.85, 5.63, 26.68], [-2.4, 7.05, 26.25], [-3.45, 8.07, 25.93], [1.31, 1.47, 40.41], [0.26, 2.52, 40.64], [0.8, 3.84, 39.99], [-0.37, 5.02, 39.92], [-8.85, 9.77, 38.3], [1.18, 3.46, 38.34], [-0.13, 2.91, 37.57], [-1.3, 4.09, 37.56], [-9.77, 8.83, 36.01], [0.25, 2.53, 36.02], [0.79, 3.85, 35.23], [-0.38, 5.02, 35.22], [-8.84, 9.76, 33.67], [1.18, 3.47, 33.68], [-0.14, 2.92, 32.89], [-1.31, 4.09, 32.88], [-9.77, 8.83, 31.33], [0.25, 2.53, 31.34], [0.79, 3.85, 30.55], [-0.38, 5.02, 30.54], [-8.83, 9.75, 28.98], [1.18, 3.48, 29.0], [1.74, 4.81, 28.25], [-3.17, 2.23, 28.2], [-9.78, 8.8, 26.63], [0.24, 2.53, 26.7], [0.7, 3.94, 26.26], [-0.36, 4.97, 25.97], [-6.77, 5.82, 40.41], [-7.82, 6.87, 40.64], [-7.28, 8.19, 39.99], [-8.45, 9.37, 39.92], [-5.74, 6.66, 38.3], [-6.9, 7.81, 38.34], [-8.21, 7.26, 37.57], [-9.38, 8.44, 37.56], [-6.66, 5.72, 36.01], [-7.83, 6.88, 36.02], [-7.29, 8.2, 35.23], [-8.45, 9.37, 35.22], [-5.73, 6.65, 33.67], [-6.9, 7.82, 33.68], [-8.22, 7.27, 32.89], [-9.39, 8.44, 32.88], [-6.66, 5.72, 31.33], [-7.83, 6.88, 31.34], [-7.29, 8.2, 30.55], [-8.45, 9.37, 30.54], [-5.74, 6.65, 28.99], [-6.9, 7.82, 29.02], [-6.37, 9.14, 28.24], [-7.52, 10.31, 28.22], [-6.67, 5.73, 26.58], [-7.83, 6.9, 26.68], [-7.4, 8.31, 26.0], [-8.51, 9.41, 25.97], [-3.66, 2.71, 40.41], [-4.71, 3.76, 40.64], [-4.17, 5.09, 39.99], [-5.35, 6.26, 39.92], [-2.64, 3.55, 38.3], [-3.79, 4.71, 38.34], [-5.1, 4.15, 37.57], [-6.28, 5.33, 37.56], [-3.56, 2.61, 36.01], [-4.72, 3.78, 36.02], [-4.18, 5.1, 35.23], [-5.35, 6.26, 35.22], [-2.62, 3.54, 33.67], [-3.79, 4.71, 33.68], [-5.11, 4.16, 32.89], [-6.28, 5.33, 32.88], [-3.56, 2.61, 31.33], [-4.72, 3.78, 31.34], [-4.18, 5.1, 30.55], [-5.35, 6.26, 30.54], [-2.62, 3.53, 29.0], [-3.79, 4.71, 29.01], [-3.26, 6.03, 28.26], [-4.42, 7.19, 28.22], [-3.54, 2.6, 26.57], [-4.7, 3.79, 26.61], [-4.21, 5.19, 25.89], [-5.35, 6.27, 25.87]], "relaxed_positions_A": [[-5.46, 7.63, 7.36], [-7.56, 9.2, 8.18], [-7.47, 7.44, 9.49], [-5.61, 9.3, 9.49], [-5.64, 7.4, 10.78], [-7.41, 9.4, 11.65], [-5.59, 7.46, 13.53], [-7.46, 9.32, 14.38], [-7.46, 7.46, 15.68], [-5.59, 9.32, 15.68], [-5.59, 7.46, 16.97], [-7.46, 9.32, 17.82], [-5.71, 7.4, 19.77], [-7.41, 9.27, 20.64], [-7.45, 7.4, 21.98], [-5.63, 9.3, 22.0], [-5.5, 7.4, 23.29], [-7.27, 8.19, 24.4], [-1.73, 3.9, 7.36], [-3.83, 5.47, 8.18], [-3.74, 3.71, 9.49], [-1.88, 5.58, 9.49], [-1.91, 3.67, 10.78], [-3.68, 5.67, 11.65], [-1.86, 3.73, 13.53], [-3.73, 5.59, 14.38], [-3.73, 3.73, 15.68], [-1.86, 5.59, 15.68], [-1.86, 3.73, 16.97], [-3.73, 5.59, 17.82], [-1.66, 3.72, 19.67], [-3.77, 5.61, 20.53], [-3.72, 3.76, 21.78], [-1.88, 5.6, 21.76], [-1.98, 3.63, 23.32], [-3.74, 5.08, 24.28], [-5.46, 3.9, 7.36], [-7.56, 5.47, 8.18], [-3.74, 7.44, 9.49], [-5.61, 5.58, 9.49], [-1.91, 7.4, 10.78], [-7.41, 5.67, 11.65], [-1.86, 7.46, 13.53], [-7.46, 5.59, 14.38], [-3.73, 7.46, 15.68], [-5.59, 5.59, 15.68], [-1.86, 7.46, 16.97], [-7.46, 5.59, 17.82], [-5.6, 3.83, 19.66], [-7.47, 5.63, 20.62], [-3.71, 7.45, 21.85], [-5.6, 5.55, 21.91], [-1.79, 7.35, 23.02], [-8.64, 5.81, 24.51], [-9.19, 7.63, 7.36], [-0.1, 1.75, 8.18], [-7.47, 11.16, 9.49], [1.84, 1.85, 9.49], [-9.37, 7.4, 10.78], [0.05, 1.94, 11.65], [-9.32, 7.46, 13.53], [0.0, 1.86, 14.38], [0.0, 0.0, 15.68], [1.86, 1.86, 15.68], [-9.32, 7.46, 16.97], [0.0, 1.86, 17.82], [-9.28, 7.36, 19.78], [0.0, 1.89, 20.52], [3.67, 3.72, 21.89], [1.86, 1.89, 21.84], [-9.39, 7.52, 23.23], [-0.58, 1.88, 24.32], [2.0, 3.9, 7.36], [-0.1, 5.47, 8.18], [-0.02, 3.71, 9.49], [-1.88, 1.85, 9.49], [1.82, 3.67, 10.78], [0.05, 5.67, 11.65], [1.86, 3.73, 13.53], [0.0, 5.59, 14.38], [0.0, 3.73, 15.68], [-1.86, 1.86, 15.68], [1.86, 3.73, 16.97], [0.0, 5.59, 17.82], [1.73, 3.72, 19.67], [-0.02, 5.52, 20.53], [0.01, 3.7, 21.82], [-1.84, 1.86, 21.83], [1.8, 3.78, 23.05], [0.13, 5.81, 23.64], [3.18, 3.34, 40.43], [2.13, 4.38, 40.67], [-1.06, 1.98, 40.01], [-2.23, 3.15, 39.94], [-10.71, 7.9, 38.32], [-0.68, 1.6, 38.36], [1.74, 4.78, 37.59], [-3.16, 2.22, 37.58], [-7.9, 10.69, 36.03], [2.12, 4.4, 36.04], [-1.07, 1.99, 35.25], [-2.23, 3.16, 35.24], [-10.7, 7.89, 33.69], [-0.68, 1.6, 33.7], [1.73, 4.79, 32.91], [-3.17, 2.22, 32.9], [-7.9, 10.69, 31.35], [2.12, 4.4, 31.36], [-1.07, 1.99, 30.57], [-2.23, 3.16, 30.57], [-10.69, 7.88, 29.02], [-0.68, 1.6, 29.04], [-0.15, 2.91, 28.28], [-1.31, 4.08, 28.24], [-7.88, 10.68, 26.61], [2.14, 4.43, 26.64], [-1.07, 2.05, 25.93], [-2.21, 3.15, 25.86], [-4.9, 7.69, 40.43], [-5.95, 8.73, 40.67], [-9.14, 6.33, 40.01], [-10.31, 7.51, 39.94], [-3.87, 8.52, 38.32], [-8.76, 5.95, 38.36], [-6.34, 9.13, 37.59], [-7.51, 10.3, 37.58], [-4.79, 7.58, 36.03], [-5.96, 8.75, 36.04], [-9.14, 6.34, 35.25], [-10.31, 7.51, 35.24], [-3.86, 8.51, 33.69], [-8.76, 5.95, 33.7], [-6.35, 9.14, 32.91], [-7.52, 10.3, 32.9], [-4.79, 7.58, 31.35], [-5.96, 8.75, 31.36], [-9.14, 6.34, 30.57], [-10.31, 7.51, 30.57], [-3.86, 8.51, 29.0], [-8.76, 5.95, 29.03], [-8.22, 7.27, 28.25], [-9.39, 8.43, 28.25], [-4.81, 7.57, 26.63], [-5.98, 8.73, 26.7], [-9.16, 6.33, 26.01], [-10.27, 7.46, 25.88], [-1.79, 4.58, 40.43], [-2.84, 5.62, 40.67], [-2.3, 6.95, 40.01], [-3.48, 8.13, 39.94], [-0.77, 5.42, 38.32], [-1.92, 6.57, 38.36], [-3.23, 6.02, 37.59], [-4.41, 7.19, 37.58], [-1.69, 4.48, 36.03], [-2.85, 5.64, 36.04], [-2.31, 6.96, 35.25], [-3.48, 8.13, 35.24], [-0.75, 5.41, 33.69], [-1.92, 6.57, 33.7], [-3.24, 6.03, 32.91], [-4.41, 7.2, 32.9], [-1.69, 4.48, 31.35], [-2.85, 5.64, 31.36], [-2.31, 6.96, 30.57], [-3.48, 8.13, 30.57], [-0.75, 5.4, 29.0], [-1.92, 6.58, 29.01], [-5.09, 4.19, 28.25], [-6.26, 5.33, 28.22], [-1.68, 4.45, 26.65], [-2.85, 5.64, 26.68], [-2.39, 7.05, 26.25], [-3.44, 8.07, 25.94], [1.32, 1.47, 40.43], [0.27, 2.52, 40.67], [0.81, 3.84, 40.01], [-0.37, 5.02, 39.94], [-8.84, 9.77, 38.32], [1.19, 3.46, 38.36], [-0.13, 2.91, 37.59], [-1.3, 4.09, 37.58], [-9.77, 8.83, 36.03], [0.25, 2.53, 36.04], [0.8, 3.85, 35.25], [-0.37, 5.02, 35.24], [-8.83, 9.76, 33.69], [1.19, 3.47, 33.7], [-0.13, 2.92, 32.91], [-1.3, 4.09, 32.9], [-9.77, 8.83, 31.35], [0.25, 2.53, 31.36], [0.8, 3.85, 30.57], [-0.37, 5.02, 30.57], [-8.83, 9.75, 29.0], [1.18, 3.48, 29.01], [1.74, 4.81, 28.26], [-3.16, 2.23, 28.22], [-9.77, 8.8, 26.64], [0.25, 2.53, 26.71], [0.71, 3.94, 26.26], [-0.35, 4.96, 25.97], [-6.76, 5.82, 40.43], [-7.81, 6.87, 40.67], [-7.27, 8.19, 40.01], [-8.45, 9.37, 39.94], [-5.74, 6.66, 38.32], [-6.89, 7.81, 38.36], [-8.21, 7.26, 37.59], [-9.38, 8.44, 37.58], [-6.66, 5.72, 36.03], [-7.83, 6.89, 36.04], [-7.28, 8.2, 35.25], [-8.45, 9.37, 35.24], [-5.73, 6.65, 33.69], [-6.89, 7.82, 33.7], [-8.21, 7.27, 32.91], [-9.38, 8.44, 32.9], [-6.66, 5.72, 31.35], [-7.83, 6.89, 31.36], [-7.28, 8.2, 30.57], [-8.45, 9.37, 30.57], [-5.73, 6.65, 29.01], [-6.9, 7.82, 29.03], [-6.36, 9.14, 28.25], [-7.52, 10.31, 28.24], [-6.66, 5.73, 26.59], [-7.83, 6.89, 26.69], [-7.4, 8.31, 26.01], [-8.5, 9.41, 25.98], [-3.66, 2.71, 40.43], [-4.7, 3.76, 40.67], [-4.17, 5.09, 40.01], [-5.34, 6.26, 39.94], [-2.63, 3.55, 38.32], [-3.78, 4.71, 38.36], [-5.1, 4.16, 37.59], [-6.27, 5.33, 37.58], [-3.55, 2.61, 36.03], [-4.72, 3.78, 36.04], [-4.17, 5.1, 35.25], [-5.34, 6.26, 35.24], [-2.62, 3.54, 33.69], [-3.79, 4.71, 33.7], [-5.1, 4.17, 32.91], [-6.27, 5.33, 32.9], [-3.55, 2.61, 31.35], [-4.72, 3.78, 31.36], [-4.17, 5.1, 30.57], [-5.34, 6.26, 30.57], [-2.62, 3.53, 29.01], [-3.78, 4.71, 29.03], [-3.26, 6.03, 28.27], [-4.41, 7.19, 28.23], [-3.53, 2.6, 26.58], [-4.69, 3.79, 26.61], [-4.2, 5.2, 25.89], [-5.35, 6.27, 25.87]], "largest_force_eV_per_A": 0.051}, "notes_on_the_results": {"warnings": ["The joined cell has rearranged, moving an atom of F in BiOF by 1.3 Å, and another search could end elsewhere.", "The crystals have begun to react or mix, and the values include that. These atoms have lost at least half of their shortest bonds to their own crystal, and are bonded to the other: 2 F of BiOF (from Bi to Be).", "The comparison with measurements had no search of the whole zone, and took every spin–orbit shift from r²SCAN, so it doesn't test how the edges of BiOF are found here."]}, "run_times": ["structure search with the learned potential PET-MAD and D3 (258 atoms): 1,022 s on 16 vCPUs (AMD EPYC).", "r²SCAN+rVV10 potentials and edges of a bulk crystal in our DFT code, 2 runs (4 to 6 atoms): 3 to 4 s each on 16 vCPUs (AMD EPYC).", "HSE06 band edges of a bulk crystal in our DFT code, 2 runs (4 to 6 atoms): 4 to 6 s each on 16 vCPUs (AMD EPYC).", "r²SCAN+rVV10 relaxation of a slab in our DFT code, 3 runs (90 to 258 atoms): 64 to 441 s each on 16 vCPUs (AMD EPYC, Intel Xeon).", "r²SCAN+rVV10 single point of a slab in our DFT code, 3 runs (90 to 258 atoms): 39 to 182 s each on 16 vCPUs (AMD EPYC).", "HSE06 band edges of BiOF, at listed points and over the zone, in our DFT code (6 atoms): 12 s on 16 vCPUs (AMD EPYC).", "HSE06 band edges of BiOF over the zone, without and with spin–orbit coupling, each started from r²SCAN, in our DFT code (6 atoms): 38 s on 16 vCPUs (Intel Xeon).", "HSE06 band edges of BeO, at listed points and over the zone, in our DFT code (4 atoms): 6 s on 16 vCPUs (AMD EPYC)."]}